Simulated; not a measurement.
{"property": "local vibrational modes of a defect", "host": "SiGe, ordered as zinc blende (the real alloy is random)", "formula": "SiGe", "defect": "B on a site of Si paired with Sb on a site of Si", "symbol": "B_Si–Sb_Si", "charge": "0", "space_group_of_the_host": "F-43m", "series": ["Local modes of B on a site of Si paired with another defect, in SiGe, ordered as zinc blende (the real alloy is random)", "Local modes of B_Si–Sb_Si in SiGe, ordered as zinc blende (the real alloy is random), by charge", "Local modes of B_Si–Sb_Si(0) across hosts"], "method": "Every value is calculated by DFT, and not measured, in the plane-wave PAW program VASP 6.6.1, and is in the meta-GGA r²SCAN unless it's under another method's name. The cell has 64 sites, on the lattice of r²SCAN in our DFT code, with a shifted 2×2×2 k-mesh, a cutoff of 500 eV and the PAW files B_GW, Ge_d, Sb_GW and Si. Each run began with a rough one in PBEsol. The form and spin that it starts from were the lowest at this charge in HSE06, in a search of many sites, shapes and spins in our DFT code, on an earlier build, in which this charge is stable for some Fermi levels. That leaves out states whose carrier spreads into the host's bands. Such a search misses a lower form in about 4% of cases. r²SCAN relaxed that start, and moved the light atom (B#1) by ±0.02 Å along three axes. The other force constants began as the perfect supercell's in r²SCAN, with guessed springs for new bonds. Those that a local mode needs were then calculated, by further moves along it, until at least 95% of it lay along calculated moves. That analysis is by our own code. To compare methods, r²SCAN, the screened hybrid HSE06 and the GGAs PBEsol and RPBE were each set to relax the defect in a cell of 64 sites with one k-point, and to move it there along the highest of those modes, up to three (only the highest of a degenerate set), allowing for a small change in their shape. All keep that one lattice. Each method's own would change its values. There is no dispersion term, spin–orbit coupling, temperature or zero-point expansion of the lattice.", "lab_check": "For modes of heavier atoms, r²SCAN passed a check against 45 measured lines in semiconductors, with none in an oxide. It found no mode for one. Its harmonic values of the rest were 2.0% off on average and 9% at worst, and its changes between defects in one host were 8% off, with the right sign in 269 of the 270 that were over 3%. HSE06 was about 2% off, and PBEsol and RPBE 3 to 4% too low. Over both H and heavier atoms, 45 isotope shifts were 4.6% off. Most of the measured lines were read in abstracts, reviews and tables, and no mode in a gap of the host's bands was among them.", "known_error": "No larger cell was tried in this host. In silicon, a cell of this size with this k-mesh mostly gave wavenumbers up to 3% lower than one of 216 sites, and another structure for H beside Pt or Ag. Harder PAW files at 950 eV changed 115 defects' modes by 0.5% on average and 7% at most. Moving every atom changed three defects' by at most 0.2%. A mode near a band's edge can count as local in one cell and not in another, and one can be missed if it's weakly localised, above all in a gap, or if it lies mostly on a displaced neighbour. Under 1,000 cm⁻¹ HSE06's values, which come from its forces, are now and then rough. ", "definitions": "A local mode here lies outside the perfect crystal's phonon bands (over 1% above their top, or in a gap and 2.5% clear of them), and has at least 30% of its kinetic energy on the light atoms and their neighbours. The defect's other atoms may have modes of their own, which are given apart, and only where they were calculated and lie over 2% above the bands. The point group is that of the atoms within about 3 Å of the defect, to 0.05 Å. Modes that it makes degenerate are given as one, at their mean, since the cell's shape and its k-points can split them, and can lower the point group too. Wavenumbers are harmonic unless they're called anharmonic, and are for each element's commonest isotope. Whether a mode shows in infrared absorption or Raman scattering isn't calculated. A light atom's force constants and own wavenumbers are with every other atom held, along its three principal axes, and aren't lines of a spectrum. Its quartiles are those of the wavenumbers among which its kinetic energy along that axis is shared once all atoms move. Inside the host's bands these are rough, since they rest mostly on the perfect crystal's force constants, and are no sharp lines. A small v is a vacancy.", "notes": ["The perfect host's force constants were calculated with the PAW file Ge_d_GW in place of Ge_d."], "structure_in_r²SCAN": {"shape": "One B lies on a 4-fold site of Si, with 4 Ge at 2.13 to 2.15 Å. One Sb lies on a 4-fold site of Si, with 4 Ge at 2.61 to 2.64 Å. Those two atoms are 3.92 Å apart.", "point_group": "Cs", "atoms_Å": {"B#1": "0.000 0.000 0.000", "Ge#2": "1.156 -1.156 1.362", "Ge#3": "-1.231 1.231 1.257", "Ge#4": "1.270 1.222 -1.234", "Ge#5": "-1.222 -1.270 -1.235", "Sb#6": "2.769 -2.769 0.029"}, "largest_force_left_eV/Å": 0.007}, "electrons_in_r²SCAN": {"net_spin_μB": 0, "least_gap_within_one_spin_at_the_k_point_eV": 1.33, "energies_of_other_net_spins_above_it_unrelaxed_with_64_sites_and_one_k_point_eV": {"2 μB": 1.26}}, "top_of_the_host's_phonon_bands_in_r²SCAN": "416 cm⁻¹, from the force constants of a perfect cell of 216 sites.", "local_modes": [{"r²SCAN_wavenumber_cm⁻¹": 562, "degeneracy": 1, "lies": "35% above the host's phonon bands", "shares_of_its_kinetic_energy": {"B#1": 0.92, "Ge#2": 0.04}, "moves_for_a_longest_of_1": {"B#1": "-0.22 0.21 -0.95", "Ge#2": "0.04 -0.04 0.06"}, "changes_of_bonds_with_those_moves": {"B#1–Ge#2": 0.92, "B#1–Ge#3": 0.33, "B#1–Ge#4": -0.58, "B#1–Ge#5": -0.59}, "direction_of_B#1's_move": "18° from a ⟨100⟩ direction", "isotopes_in_r²SCAN": [{"change": "¹⁰B in place of ¹¹B at B#1", "wavenumber_cm⁻¹": 587, "shift_cm⁻¹": 25.3}], "by_method_with_64_sites_and_one_k_point_cm⁻¹": {"r²SCAN": 562, "HSE06": 577, "PBEsol": 565, "RPBE": 568}, "methods'_range_as_%_of_their_mean": 2.7}, {"r²SCAN_wavenumber_cm⁻¹": 546, "degeneracy": 1, "lies": "31% above the host's phonon bands", "shares_of_its_kinetic_energy": {"B#1": 0.92, "Ge#5": 0.03, "Ge#4": 0.03}, "moves_for_a_longest_of_1": {"B#1": "0.69 0.73 0.00", "Ge#4": "-0.04 -0.04 0.03", "Ge#5": "-0.04 -0.05 -0.03"}, "changes_of_bonds_with_those_moves": {"B#1–Ge#4": -0.88, "B#1–Ge#5": 0.89}, "direction_of_B#1's_move": "2° from a ⟨110⟩ direction", "isotopes_in_r²SCAN": [{"change": "¹⁰B in place of ¹¹B at B#1", "wavenumber_cm⁻¹": 571, "shift_cm⁻¹": 24.6}], "by_method_with_64_sites_and_one_k_point_cm⁻¹": {"r²SCAN": 560, "HSE06": 577, "PBEsol": 562, "RPBE": 567}, "methods'_range_as_%_of_their_mean": 3.0}, {"r²SCAN_wavenumber_cm⁻¹": 541, "degeneracy": 1, "lies": "30% above the host's phonon bands", "shares_of_its_kinetic_energy": {"B#1": 0.92, "Ge#3": 0.04}, "moves_for_a_longest_of_1": {"B#1": "0.69 -0.65 -0.31", "Ge#3": "-0.05 0.05 0.04"}, "changes_of_bonds_with_those_moves": {"B#1–Ge#2": -0.58, "B#1–Ge#3": 1.03, "B#1–Ge#4": -0.23, "B#1–Ge#5": -0.18}, "direction_of_B#1's_move": "17° from a ⟨111⟩ direction", "isotopes_in_r²SCAN": [{"change": "¹⁰B in place of ¹¹B at B#1", "wavenumber_cm⁻¹": 566, "shift_cm⁻¹": 24.4}], "by_method_with_64_sites_and_one_k_point_cm⁻¹": {"r²SCAN": 529, "HSE06": 542, "PBEsol": 524, "RPBE": 531}, "methods'_range_as_%_of_their_mean": 3.2}], "light_atoms_in_r²SCAN": [{"atom": "B#1", "neighbours_Å": {"Ge#2": 2.128, "Ge#3": 2.147, "Ge#4": 2.152, "Ge#5": 2.152}, "principal_axes": [{"axis": "0.21 -0.20 0.96", "force_constant_eV/Å²": 11.9, "own_wavenumber_cm⁻¹": 543, "quartiles_cm⁻¹": [560, 560, 560]}, {"axis": "0.68 0.73 0.01", "force_constant_eV/Å²": 11.3, "own_wavenumber_cm⁻¹": 528, "quartiles_cm⁻¹": [550, 550, 550]}, {"axis": "0.70 -0.65 -0.29", "force_constant_eV/Å²": 11.1, "own_wavenumber_cm⁻¹": 524, "quartiles_cm⁻¹": [540, 540, 540]}]}], "bonds_by_method_with_64_sites_and_one_k_point_Å": {"mean from B#1 to Ge#2, Ge#3, Ge#4 and Ge#5": {"r²SCAN": 2.144, "HSE06": 2.139, "PBEsol": 2.131, "RPBE": 2.135}}, "host_crystal": {"primitive_cell_Å": ["2.7734 -2.7734 0.0000", "-2.7734 0.0000 -2.7734", "2.7734 2.7734 0.0000"], "supercell_matrices": {"64 sites": [[2, 4, 2], [2, 0, 2], [2, 0, -2]]}}, "run_times": ["r²SCAN relaxation, force constants and local modes, in VASP, in the small cell, on a 2×2×2 k-mesh (64 atoms): 1,883 s on 32 vCPUs (AMD EPYC).", "r²SCAN relaxation and displacements, in VASP, in the small cell (64 atoms): 910 s on 16 vCPUs (AMD EPYC).", "HSE06 relaxation and displacements, in VASP, in the small cell (64 atoms): 3,023 s on 32 vCPUs (AMD EPYC).", "PBEsol relaxation and displacements, in VASP, in the small cell (64 atoms): 280 s on 16 vCPUs (Intel Xeon).", "RPBE relaxation and displacements, in VASP, in the small cell (64 atoms): 357 s on 16 vCPUs (Intel Xeon).", "r²SCAN single point at another spin, in VASP, in the small cell (64 atoms): 135 s on 16 vCPUs (Intel Xeon)."]}